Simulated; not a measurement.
{"material": "Fm-3m CoSi₂(110) on C2/c VS₄(010)", "family": "metals on semiconductors and insulators", "design": {"substrate": "VS4", "film": "CoSi2", "fit": 1}, "method": "One abrupt interface between two stoichiometric slabs in vacuum, at 0 K, with the film strained to the substrate. Indices are on the axes of each space group's standard setting. Each crystal was relaxed beforehand in r²SCAN+rVV10 in VASP. The learned potential PET-MAD ranked its faces and endings, and with D3 chose the arrangement, and but for magnetic metals and some other magnets set the film's thinning and inner displacements and each slab's far face, which DFT holds as they are. r²SCAN+rVV10 in our DFT code (PAW, 480 eV, dipole correction) relaxed up to 6 Å on each side of the interface, and the same atoms of each slab alone, for up to three pairs of endings. The values are those of the pair with the highest work of separation less the cost of its two cuts, which is the potential's less what the bare slabs gain in DFT. Band edges are those of the unstrained bulk crystals in HSE06, plus any spin–orbit shift from r²SCAN in VASP, lined up by the atoms' potentials in each slab's middle, and followed to the interface along any field there.", "check_against_measurements": {"summary": "The barriers were compared with published measurements on 249 pairs, whatever face was measured and with a pair's two barriers related by its measured gap, and were 0.45 eV off for electrons and 0.53 for holes (root mean square), with the largest misses on wide gaps. Their differences between two substrates under one metal beat predicting none, though for electrons only narrowly without the gaps of over 5 eV, but those between two metals on one substrate didn't: they were 0.44 eV off against 0.38, though 70% of those measured at 0.2 eV or more had the right sign. The works were compared with those of 62 pairs, mostly from liquid drops on ceramics or glass and then raised by 28% (the median by which the solid metals' calculated surface energies exceed their liquids' measured surface tensions), and were 0.76 J/m² too high on average, most of all on nitrides, SiC and diamond, and their differences were worse than predicting none (1.04 against 0.54 J/m²). The dipole is unchecked. Where two metals' barriers were calculated to differ by 0.65 eV or more, the measured difference was typically a third of that, so a ranking of metals is the calculation's, and may not hold in real contacts. The 25 electron barriers that were calculated at 0.6 eV or less, with 1.5 eV or more for holes, were 0.5 eV too low on average. About a fifth of the library was added after this comparison: most of its magnets, ordered alloys and semimetals, every crystal of over 24 atoms, and those with Pr, Nd or a noble gas. Eleven electron barriers with those metals, seven of them Cr's, were then 0.77 eV off, or 0.43 without Cr on BN, which was 2.2 eV too low. Three more were stopped unfinished.", "properties": {"electron barrier": {"bar": "missed, with an error in a change of substrate of 0.63 eV, against a bar of 0.40 and 1.31 for predicting no change", "least_change_taken_as_resolved": "0.65 eV"}, "hole barrier": {"bar": "missed, with an error in a change of substrate of 0.80 eV, against a bar of 0.40 and 1.71 for predicting no change", "least_change_taken_as_resolved": "0.8 eV"}}, "failed": {"a barrier's change between two metals on one substrate": "an error of 0.44 eV, against a bar of 0.40 and 0.38 for predicting no change", "work of separation": "an error in a change of 1.04 J/m², against a bar of 0.45 and 0.54 for predicting no change"}}, "known_limit": "Against measurements of liquid metals on crystals with a gap, this method's works of separation did worse than predicting no change. They are those of ideal, clean faces, and can be many times the measured ones, above all on diamond, SiC and nitrides.", "warnings": ["Nothing tests how far the two crystals would react in time, or whether this interface could be grown. Other faces, endings or oxygen contents can give very different values."], "caution": "Some of these results are doubtful; see the notes after them.", "substrate": {"formula": "VS4", "space_group": "C2/c", "lattice_lengths_A": [12.632, 10.431, 6.786], "face": "(010)", "cells_in_the_ending": 1, "outer_planes_before_relaxing": "S₂, S₄ at 0.9 Å, S₂ at 1.4 Å, V₄ at 1.9 Å", "on_the_relaxed_bare_face": "each element's outermost atom lies at a depth of 0.0 Å for S and 1.9 Å for V", "hse06_gap_eV": 1.56, "r2scan_rvv10_gap_without_spin_orbit_coupling_eV": 1.04, "spin_orbit_coupling_included": false, "bare_ionisation_energy_eV": 5.15, "bare_electron_affinity_eV": 3.59}, "film": {"formula": "CoSi2", "space_group": "Fm-3m", "lattice_lengths_A": [5.308, 5.308, 5.308], "face": "(110)", "cells_in_the_ending": 1, "outer_planes_before_relaxing": "CoSi₂, CoSi₂ at 1.9 Å", "on_the_relaxed_bare_face": "each element's outermost atom lies at a depth of 0.0 Å for Si and 0.0 Å for Co", "note": "The lattice lengths are the unstrained crystal's, and the bare levels the strained film's.", "bare_work_function_eV": 5.03}, "fit": "4 cells of CoSi₂(110) on 1 of VS₄(010), with [1-1-2] along [001], in 79.6 Å² and 184 atoms; the film is strained by +4.4% and −4.3% in the plane and −0.1% along its normal", "values": {"electron_barrier_eV": 1.1, "hole_barrier_eV": 0.46, "work_of_separation_J_per_m2": 1.01, "shortest_distance_across_A": 2.07, "interface_dipole_eV": 0.33}, "standard_errors": {"electron_barrier_eV": 0.2, "hole_barrier_eV": 0.2, "interface_dipole_eV": 0.2}, "definitions": {"electron_barrier_eV": "The substrate's conduction edge less the Fermi level.", "hole_barrier_eV": "The Fermi level less the substrate's valence edge.", "work_of_separation_J_per_m2": "The energy to part the interface into two relaxed slabs, with the film still strained.", "shortest_distance_across_A": "The shortest distance between an atom of the substrate and one of the film.", "interface_dipole_eV": "How far joining raises the film's levels against the substrate's, from where a common vacuum level puts them.", "standard_errors": "Rough allowances for tied endings, a field in a slab, charge in r²SCAN's bands or a semimetal's gap on the k-mesh. They aren't statistical, and leave out the method's own error."}, "search": ["the learned potential PET-MAD, with D3's dispersion, relaxed 32 placings, and has a work of separation of 1.22 J/m² for this one", "VS₄ ends, before relaxing and in one cell of its face, in S₂, S₄ at 0.9 Å, S₂ at 1.4 Å, V₄ at 1.9 Å", "CoSi₂ ends, before relaxing and in one cell of its face, in CoSi₂, CoSi₂ at 1.9 Å"], "other_endings": [], "bonding": "shortest distance across 2.07 Å (Co–S, the film's atom first); contacts within 1.17 times their covalent radii and 0.7 Å of both atoms' shortest: Co–S 5.0 per nm² at 2.07–2.23 Å, Si–S 5.0 per nm² at 2.20–2.33 Å", "structure": {"cell_A": [[6.786, 0.0, 0.0], [2.114, 11.736, 0.0], [0.0, 0.0, 51.2]], "symbols": "S S S S S S S S V V V V S S S S S S S S S S S S S S S S V V V V S S S S S S S S S S S S S S S S V V V V S S S S S S S S S S S S S S S S V V V V S S S S S S S S S S S S S S S S V V V V S S S S S S S S Co Si Si Co Si Si Co Si Si Co Si Si Co Si Si Co Si Si Co Si Si Co Si Si Co Si Si Co Si Si Co Si Si Co Si Si Co Si Si Co Si Si Co Si Si Co Si Si Co Si Si Co Si Si Co Si Si Co Si Si Co Si Si Co Si Si Co Si Si Co Si Si Co Si Si Co Si Si Co Si Si Co Si Si", "substrate_atoms": 100, "positions_from_the_learned_potential_A": [[5.3, 2.98, 6.85], [6.99, 8.77, 6.85], [7.66, 5.46, 7.72], [4.63, 6.29, 7.73], [3.53, 0.15, 7.77], [8.77, 11.6, 7.77], [3.78, 3.26, 8.17], [1.73, 8.48, 8.15], [5.86, 4.3, 8.75], [6.44, 7.45, 8.74], [5.37, 1.59, 8.78], [6.93, 10.16, 8.77], [0.65, 2.62, 9.34], [4.87, 9.13, 9.34], [7.72, 5.72, 9.73], [4.58, 6.04, 9.74], [3.57, 0.41, 9.78], [8.73, 11.34, 9.78], [5.93, 2.93, 10.67], [6.38, 8.82, 10.67], [2.94, 8.84, 12.0], [2.57, 2.9, 12.0], [5.33, 11.35, 12.89], [0.17, 0.39, 12.89], [1.19, 6.03, 12.92], [4.32, 5.71, 12.92], [8.25, 9.13, 13.35], [4.05, 2.61, 13.35], [3.53, 10.15, 13.89], [1.98, 1.59, 13.89], [3.04, 7.45, 13.92], [2.47, 4.28, 13.92], [5.1, 8.48, 14.46], [7.19, 3.26, 14.46], [5.37, 11.58, 14.9], [0.13, 0.16, 14.9], [1.23, 6.26, 14.92], [4.28, 5.48, 14.92], [3.62, 8.76, 15.81], [1.88, 2.97, 15.81], [5.28, 2.97, 17.21], [7.02, 8.76, 17.21], [7.67, 5.48, 18.11], [4.62, 6.26, 18.11], [3.53, 0.16, 18.13], [8.77, 11.58, 18.13], [3.8, 3.26, 18.57], [1.71, 8.48, 18.57], [5.86, 4.28, 19.11], [6.43, 7.45, 19.11], [5.37, 1.59, 19.13], [6.92, 10.15, 19.13], [0.65, 2.61, 19.68], [4.85, 9.13, 19.68], [7.71, 5.71, 20.11], [4.58, 6.03, 20.11], [3.57, 0.39, 20.13], [8.73, 11.35, 20.13], [5.96, 2.9, 21.03], [6.33, 8.84, 21.03], [2.94, 8.84, 22.43], [2.57, 2.9, 22.43], [5.33, 11.35, 23.32], [0.17, 0.39, 23.32], [1.19, 6.03, 23.35], [4.32, 5.71, 23.35], [8.25, 9.13, 23.78], [4.05, 2.61, 23.78], [3.53, 10.15, 24.33], [1.98, 1.59, 24.33], [3.04, 7.45, 24.35], [2.47, 4.28, 24.35], [5.1, 8.48, 24.89], [7.19, 3.26, 24.89], [5.37, 11.58, 25.33], [0.13, 0.16, 25.33], [1.23, 6.26, 25.35], [4.28, 5.48, 25.35], [3.62, 8.76, 26.24], [1.88, 2.97, 26.24], [6.61, 4.83, 28.01], [8.48, 10.48, 28.34], [1.71, 7.42, 29.51], [6.11, 7.87, 28.24], [4.75, 1.98, 27.8], [0.43, 1.75, 29.73], [4.66, 5.22, 28.36], [2.06, 10.52, 30.4], [6.14, 6.17, 29.89], [6.93, 9.36, 29.69], [5.6, 3.54, 29.67], [5.09, 0.33, 29.54], [7.55, 4.65, 30.93], [5.18, 10.82, 29.01], [6.51, 7.88, 31.52], [3.31, 7.71, 30.85], [3.53, 2.3, 29.39], [5.76, 1.8, 31.18], [4.58, 4.91, 31.41], [5.84, 10.9, 31.02], [5.54, 1.95, 44.35], [0.92, 2.66, 44.29], [3.36, 1.24, 44.29], [2.14, 1.95, 42.5], [4.28, 11.44, 42.51], [6.68, 1.26, 42.51], [5.54, 1.94, 40.65], [0.99, 2.63, 40.62], [3.3, 1.26, 40.62], [2.15, 1.94, 38.77], [4.27, 11.43, 38.77], [6.69, 1.26, 38.77], [5.56, 1.96, 36.92], [0.97, 2.66, 36.95], [3.37, 1.23, 36.97], [2.2, 1.93, 35.2], [4.26, 11.42, 35.02], [6.74, 1.23, 35.09], [5.67, 1.89, 33.2], [1.15, 2.58, 33.28], [3.27, 1.33, 33.27], [0.98, 4.88, 44.35], [3.15, 5.59, 44.29], [5.59, 4.17, 44.29], [4.37, 4.88, 42.5], [4.39, 2.63, 42.51], [2.12, 4.2, 42.51], [0.98, 4.88, 40.65], [3.21, 5.56, 40.62], [5.53, 4.2, 40.62], [4.37, 4.88, 38.77], [4.38, 2.63, 38.77], [2.13, 4.19, 38.77], [0.97, 4.9, 36.88], [3.22, 5.55, 36.89], [5.53, 4.21, 36.89], [4.37, 4.88, 34.99], [4.43, 2.62, 35.04], [2.11, 4.19, 35.02], [1.02, 4.81, 33.08], [3.17, 5.56, 33.17], [5.61, 4.14, 33.23], [3.2, 7.82, 44.35], [5.37, 8.52, 44.29], [7.81, 7.11, 44.29], [6.59, 7.82, 42.5], [6.62, 5.57, 42.51], [4.35, 7.13, 42.51], [3.2, 7.81, 40.65], [5.44, 8.49, 40.62], [7.75, 7.13, 40.62], [6.6, 7.81, 38.77], [6.61, 5.56, 38.77], [4.36, 7.13, 38.77], [3.18, 7.79, 36.87], [5.42, 8.47, 36.89], [7.73, 7.14, 36.88], [6.55, 7.81, 34.99], [6.64, 5.57, 34.97], [4.29, 7.12, 34.96], [3.13, 7.82, 33.01], [5.28, 8.58, 33.25], [7.78, 7.07, 33.21], [5.43, 10.75, 44.35], [7.6, 11.46, 44.29], [3.25, 10.04, 44.29], [2.03, 10.75, 42.5], [2.06, 8.5, 42.51], [6.57, 10.07, 42.51], [5.43, 10.75, 40.65], [7.66, 11.43, 40.62], [3.19, 10.06, 40.62], [2.04, 10.75, 38.77], [2.05, 8.5, 38.77], [6.58, 10.06, 38.77], [5.42, 10.73, 36.88], [7.64, 11.44, 36.93], [3.22, 10.03, 36.94], [2.02, 10.71, 35.15], [2.05, 8.48, 34.98], [6.54, 10.06, 34.99], [5.35, 10.83, 33.05], [7.73, 11.38, 33.27], [3.08, 10.1, 33.2]], "relaxed_positions_A": [[5.3, 2.98, 6.85], [6.99, 8.77, 6.85], [7.66, 5.46, 7.72], [4.63, 6.29, 7.73], [3.53, 0.15, 7.77], [8.77, 11.6, 7.77], [3.78, 3.26, 8.17], [1.73, 8.48, 8.15], [5.86, 4.3, 8.75], [6.44, 7.45, 8.74], [5.37, 1.59, 8.78], [6.93, 10.16, 8.77], [0.65, 2.62, 9.34], [4.87, 9.13, 9.34], [7.72, 5.72, 9.73], [4.58, 6.04, 9.74], [3.57, 0.41, 9.78], [8.73, 11.34, 9.78], [5.93, 2.93, 10.67], [6.38, 8.82, 10.67], [2.94, 8.84, 12.0], [2.57, 2.9, 12.0], [5.33, 11.35, 12.89], [0.17, 0.39, 12.89], [1.19, 6.03, 12.92], [4.32, 5.71, 12.92], [8.25, 9.13, 13.35], [4.05, 2.61, 13.35], [3.53, 10.15, 13.89], [1.98, 1.59, 13.89], [3.04, 7.45, 13.92], [2.47, 4.28, 13.92], [5.1, 8.48, 14.46], [7.19, 3.26, 14.46], [5.37, 11.58, 14.9], [0.13, 0.16, 14.9], [1.23, 6.26, 14.92], [4.28, 5.48, 14.92], [3.62, 8.76, 15.81], [1.88, 2.97, 15.81], [5.28, 2.97, 17.21], [7.02, 8.76, 17.21], [7.67, 5.48, 18.11], [4.62, 6.26, 18.11], [3.53, 0.16, 18.13], [8.77, 11.58, 18.13], [3.8, 3.26, 18.57], [1.71, 8.48, 18.57], [5.86, 4.28, 19.11], [6.43, 7.45, 19.11], [5.37, 1.59, 19.13], [6.92, 10.15, 19.13], [0.65, 2.61, 19.68], [4.85, 9.13, 19.68], [7.71, 5.71, 20.11], [4.58, 6.03, 20.11], [3.57, 0.39, 20.13], [8.73, 11.35, 20.13], [5.96, 2.9, 21.03], [6.33, 8.84, 21.03], [2.94, 8.84, 22.43], [2.57, 2.9, 22.43], [5.33, 11.35, 23.32], [0.17, 0.39, 23.32], [1.19, 6.03, 23.35], [4.32, 5.71, 23.35], [8.25, 9.13, 23.78], [4.05, 2.61, 23.78], [3.53, 10.15, 24.33], [1.98, 1.59, 24.33], [3.04, 7.45, 24.35], [2.47, 4.28, 24.35], [5.1, 8.48, 24.89], [7.19, 3.26, 24.89], [5.37, 11.58, 25.33], [0.13, 0.16, 25.33], [1.23, 6.26, 25.35], [4.28, 5.48, 25.35], [3.62, 8.76, 26.24], [1.88, 2.97, 26.24], [6.61, 4.82, 27.99], [8.48, 10.53, 28.34], [1.65, 7.45, 29.43], [6.14, 7.91, 28.18], [4.74, 2.02, 27.84], [0.42, 1.75, 29.73], [4.67, 5.28, 28.37], [2.06, 10.53, 30.39], [6.22, 6.24, 29.85], [6.94, 9.37, 29.68], [5.63, 3.59, 29.69], [5.11, 0.35, 29.56], [7.56, 4.66, 30.92], [5.23, 10.86, 28.94], [6.54, 7.91, 31.54], [3.26, 7.58, 30.85], [3.55, 2.36, 29.42], [5.78, 1.82, 31.2], [4.66, 4.93, 31.48], [5.81, 10.92, 30.98], [5.53, 1.94, 44.43], [0.92, 2.65, 44.37], [3.36, 1.23, 44.37], [2.14, 1.94, 42.58], [4.28, 11.42, 42.59], [6.68, 1.25, 42.59], [5.53, 1.93, 40.73], [0.98, 2.62, 40.7], [3.3, 1.25, 40.7], [2.14, 1.93, 38.85], [4.27, 11.42, 38.85], [6.69, 1.25, 38.85], [5.55, 1.95, 37.0], [0.97, 2.64, 37.01], [3.37, 1.23, 37.04], [2.2, 1.92, 35.26], [4.25, 11.41, 35.08], [6.74, 1.23, 35.18], [5.68, 1.88, 33.27], [1.13, 2.56, 33.37], [3.32, 1.33, 33.33], [0.97, 4.87, 44.43], [3.14, 5.58, 44.37], [5.58, 4.16, 44.37], [4.36, 4.87, 42.58], [4.39, 2.62, 42.59], [2.11, 4.19, 42.59], [0.97, 4.87, 40.73], [3.21, 5.55, 40.7], [5.52, 4.19, 40.7], [4.36, 4.87, 38.85], [4.38, 2.62, 38.85], [2.13, 4.18, 38.85], [0.98, 4.89, 36.96], [3.23, 5.53, 36.95], [5.53, 4.21, 36.95], [4.38, 4.88, 35.04], [4.44, 2.61, 35.12], [2.13, 4.19, 35.08], [1.04, 4.79, 33.12], [3.2, 5.53, 33.19], [5.62, 4.14, 33.29], [3.19, 7.81, 44.43], [5.37, 8.51, 44.37], [7.81, 7.1, 44.37], [6.59, 7.81, 42.58], [6.61, 5.56, 42.59], [4.34, 7.12, 42.59], [3.19, 7.8, 40.73], [5.43, 8.48, 40.7], [7.74, 7.12, 40.7], [6.59, 7.8, 38.85], [6.6, 5.55, 38.85], [4.35, 7.12, 38.85], [3.16, 7.78, 36.93], [5.41, 8.45, 36.96], [7.71, 7.15, 36.94], [6.53, 7.79, 35.04], [6.66, 5.54, 35.03], [4.26, 7.12, 35.0], [3.1, 7.81, 33.02], [5.28, 8.55, 33.27], [7.75, 7.07, 33.25], [5.42, 10.74, 44.43], [7.59, 11.45, 44.37], [3.25, 10.03, 44.37], [2.03, 10.74, 42.58], [2.05, 8.49, 42.59], [6.56, 10.05, 42.59], [5.42, 10.74, 40.73], [7.66, 11.42, 40.7], [3.18, 10.05, 40.7], [2.03, 10.74, 38.85], [2.04, 8.49, 38.85], [6.58, 10.05, 38.85], [5.4, 10.72, 36.96], [7.62, 11.42, 37.0], [3.2, 10.04, 37.0], [2.0, 10.7, 35.19], [2.03, 8.46, 35.02], [6.5, 10.05, 35.06], [5.33, 10.81, 33.11], [7.64, 11.36, 33.35], [3.07, 10.09, 33.25]], "largest_force_eV_per_A": 0.04}, "notes_on_the_results": {"warnings": ["The Fermi level has reached r²SCAN's own valence band, whose carriers hold it back, so the barriers are less sure. The edges are read just behind the relaxed atoms.", "The joined cell has rearranged, moving an atom of S in VS₄ by 2.7 Å, and another search could end elsewhere.", "The crystals have begun to react or mix, and the values include that. These atoms have lost at least half of their shortest bonds to their own crystal, and are bonded to the other: 1 S of VS₄ (from S to Co) and 2 S of VS₄ (from S to Si)."]}, "run_times": ["structure search with the learned potential PET-MAD and D3 (184 atoms): 605 s on 16 vCPUs (Intel Xeon).", "r²SCAN+rVV10 potentials and edges of a bulk crystal in our DFT code (20 atoms): 10 s on 16 vCPUs (AMD EPYC).", "HSE06 band edges of a bulk crystal in our DFT code (20 atoms): 15 s on 16 vCPUs (AMD EPYC).", "r²SCAN+rVV10 relaxation of a slab in our DFT code, 3 runs (84 to 184 atoms): 143 to 917 s each on 16 vCPUs (Intel Xeon).", "r²SCAN+rVV10 single point of a slab in our DFT code (184 atoms): 353 s on 60 vCPUs (AMD EPYC).", "r²SCAN+rVV10 single point of a slab in our DFT code, 2 runs (84 to 100 atoms): 261 to 264 s each on 16 vCPUs (Intel Xeon)."]}